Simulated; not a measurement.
{"series": "Wet etching by NH₂O⁻, with 3 further water molecules: Si–OSiH₃, with OH or F on the centre", "what_changes": "the number of F groups on the centre", "about": "These values are gathered from the members' own records, and the series may have further members that aren't given here. A pair of members is compared in the methods that have both. The methods disagree on it if two put it in opposite orders, each by more than any stated margin, and it's otherwise too close to tell if one is within that margin. Signs are counted likewise. A percentage is null where the mean size is within the margin. Agreement between methods doesn't show that they're right.", "quantities": [{"quantity": "the free-energy barrier at 25 °C, in kJ/mol, as the largest rise from the separate reactants, their complex or an intermediate", "methods_and_checks": ["Each cluster is a free molecule, whose name gives the bond that breaks after a dash, or as atoms 1 and 2 of its SMILES, and one step's rate isn't a film's etch rate. The functionals' values are def2-TZVPD single points by PySCF 2.15.1, in SMD water unless another continuum is named, on B3LYP-D4's structures, which a learned potential proposed, and with B3LYP-D4's vibrations. Any CCSD(T) is Psi4 1.11's DLPNO, with MP2's correction to the basis limit and ωB97M-V's solvation. The separate reactants are the cluster alone, and the etchant with its waters, each at 1 mol/L but for water, which is pure. Every method's barrier is along the path whose top is the lowest found by ωB97M-V, though it may start from a minimum beside that path, and every method's highest free energy is on that same path, which needn't be the lowest by the other methods. These calculations missed their check against measurements. ωB97M-V's barriers are 13 kJ/mol (17%) off on average for molecules in water, and order 49 of 53 clearly different pairs rightly, but its differences are about as far off as the measured ones are large. Against films' etch rates it's 27 kJ/mol (30%) off for Si, Ge and their compounds, and 44 (54%) too low for metals' oxides. It orders only 24 of 35 clear pairs of films rightly, and wrongly makes nitride faster than silica in dilute HF, and Ge slower than Si in H₂O₂."], "members": [{"member": "Si(OH)₃–OSiH₃", "note": "Associative.", "ωB97M-V": 56.0, "PBE0-D3(BJ)": 66.4, "r²SCAN-D4": 60.3, "LC-ωPBE-D3(BJ)": 62.8, "CCSD(T)": 59.8, "ωB97M-V in C-PCM": 58.9}, {"member": "Si(OH)₂F–OSiH₃", "note": "Associative.", "ωB97M-V": 62.8, "PBE0-D3(BJ)": 69.7, "r²SCAN-D4": 62.8, "LC-ωPBE-D3(BJ)": 68.4, "CCSD(T)": 67.3, "ωB97M-V in C-PCM": 62.9}, {"member": "Si(OH)F₂–OSiH₃", "note": "Associative.", "ωB97M-V": 74.1, "PBE0-D3(BJ)": 70.0, "r²SCAN-D4": 66.1, "LC-ωPBE-D3(BJ)": 70.0, "CCSD(T)": 77.2, "ωB97M-V in C-PCM": 77.1}, {"member": "SiF₃–OSiH₃", "note": "Associative.", "ωB97M-V": 58.3, "PBE0-D3(BJ)": 55.3, "r²SCAN-D4": 52.9, "LC-ωPBE-D3(BJ)": 59.2, "CCSD(T)": 63.1, "ωB97M-V in C-PCM": 61.1}], "agreement": {"margin": 4.0, "all methods": {"on_each_member's_sign": {"agree": 4, "disagree": 0}, "on_each_pair's_order": {"agree": 1, "disagree": 0, "too_close_to_tell": 5}}, "PBE0-D3(BJ) against ωB97M-V": {"on_each_member's_sign": {"agree": 4, "disagree": 0}, "on_each_pair's_order": {"agree": 2, "disagree": 0, "too_close_to_tell": 4}, "mean_difference": 2.55, "mean_absolute_difference_as_percent_of_the_mean_size": 9.7, "mean_absolute_difference_in_changes_between_members_as_percent_of_their_mean_size": 90.8}, "r²SCAN-D4 against ωB97M-V": {"on_each_member's_sign": {"agree": 4, "disagree": 0}, "on_each_pair's_order": {"agree": 3, "disagree": 0, "too_close_to_tell": 3}, "mean_difference": -2.28, "mean_absolute_difference_as_percent_of_the_mean_size": 7.0, "mean_absolute_difference_in_changes_between_members_as_percent_of_their_mean_size": 71.9}, "LC-ωPBE-D3(BJ) against ωB97M-V": {"on_each_member's_sign": {"agree": 4, "disagree": 0}, "on_each_pair's_order": {"agree": 4, "disagree": 0, "too_close_to_tell": 2}, "mean_difference": 2.3, "mean_absolute_difference_as_percent_of_the_mean_size": 6.9, "mean_absolute_difference_in_changes_between_members_as_percent_of_their_mean_size": 63.6}, "CCSD(T) against ωB97M-V": {"on_each_member's_sign": {"agree": 4, "disagree": 0}, "on_each_pair's_order": {"agree": 5, "disagree": 0, "too_close_to_tell": 1}, "mean_difference": 4.05, "mean_absolute_difference_as_percent_of_the_mean_size": 6.4, "mean_absolute_difference_in_changes_between_members_as_percent_of_their_mean_size": 9.9}, "ωB97M-V in C-PCM against ωB97M-V": {"on_each_member's_sign": {"agree": 4, "disagree": 0}, "on_each_pair's_order": {"agree": 3, "disagree": 0, "too_close_to_tell": 3}, "mean_difference": 2.2, "mean_absolute_difference_as_percent_of_the_mean_size": 3.5, "mean_absolute_difference_in_changes_between_members_as_percent_of_their_mean_size": 15.0}}}, {"quantity": "the path's highest free energy above the separate reactants at 25 °C, in kJ/mol", "methods_and_checks": ["Each cluster is a free molecule, whose name gives the bond that breaks after a dash, or as atoms 1 and 2 of its SMILES, and one step's rate isn't a film's etch rate. The functionals' values are def2-TZVPD single points by PySCF 2.15.1, in SMD water unless another continuum is named, on B3LYP-D4's structures, which a learned potential proposed, and with B3LYP-D4's vibrations. Any CCSD(T) is Psi4 1.11's DLPNO, with MP2's correction to the basis limit and ωB97M-V's solvation. The separate reactants are the cluster alone, and the etchant with its waters, each at 1 mol/L but for water, which is pure. Every method's barrier is along the path whose top is the lowest found by ωB97M-V, though it may start from a minimum beside that path, and every method's highest free energy is on that same path, which needn't be the lowest by the other methods. These calculations missed their check against measurements. ωB97M-V's barriers are 13 kJ/mol (17%) off on average for molecules in water, and order 49 of 53 clearly different pairs rightly, but its differences are about as far off as the measured ones are large. Against films' etch rates it's 27 kJ/mol (30%) off for Si, Ge and their compounds, and 44 (54%) too low for metals' oxides. It orders only 24 of 35 clear pairs of films rightly, and wrongly makes nitride faster than silica in dilute HF, and Ge slower than Si in H₂O₂."], "members": [{"member": "Si(OH)₃–OSiH₃", "ωB97M-V": 32.6, "PBE0-D3(BJ)": 38.3, "r²SCAN-D4": 31.8, "LC-ωPBE-D3(BJ)": 41.0, "CCSD(T)": 38.5, "ωB97M-V in C-PCM": 28.8}, {"member": "Si(OH)₂F–OSiH₃", "ωB97M-V": 28.9, "PBE0-D3(BJ)": 32.7, "r²SCAN-D4": 25.5, "LC-ωPBE-D3(BJ)": 36.9, "CCSD(T)": 36.6, "ωB97M-V in C-PCM": 23.0}, {"member": "Si(OH)F₂–OSiH₃", "ωB97M-V": 14.9, "PBE0-D3(BJ)": 20.4, "r²SCAN-D4": 10.6, "LC-ωPBE-D3(BJ)": 17.6, "CCSD(T)": 26.6, "ωB97M-V in C-PCM": 15.7}, {"member": "SiF₃–OSiH₃", "ωB97M-V": 40.0, "PBE0-D3(BJ)": 42.0, "r²SCAN-D4": 37.7, "LC-ωPBE-D3(BJ)": 45.1, "CCSD(T)": 45.3, "ωB97M-V in C-PCM": 42.6}], "agreement": {"margin": 4.0, "all methods": {"on_each_member's_sign": {"agree": 4, "disagree": 0}, "on_each_pair's_order": {"agree": 4, "disagree": 0, "too_close_to_tell": 2}}, "PBE0-D3(BJ) against ωB97M-V": {"on_each_member's_sign": {"agree": 4, "disagree": 0}, "on_each_pair's_order": {"agree": 4, "disagree": 0, "too_close_to_tell": 2}, "mean_difference": 4.25, "mean_absolute_difference_as_percent_of_the_mean_size": 14.6, "mean_absolute_difference_in_changes_between_members_as_percent_of_their_mean_size": 16.2}, "r²SCAN-D4 against ωB97M-V": {"on_each_member's_sign": {"agree": 4, "disagree": 0}, "on_each_pair's_order": {"agree": 5, "disagree": 0, "too_close_to_tell": 1}, "mean_difference": -2.7, "mean_absolute_difference_as_percent_of_the_mean_size": 9.3, "mean_absolute_difference_in_changes_between_members_as_percent_of_their_mean_size": 14.7}, "LC-ωPBE-D3(BJ) against ωB97M-V": {"on_each_member's_sign": {"agree": 4, "disagree": 0}, "on_each_pair's_order": {"agree": 5, "disagree": 0, "too_close_to_tell": 1}, "mean_difference": 6.05, "mean_absolute_difference_as_percent_of_the_mean_size": 20.8, "mean_absolute_difference_in_changes_between_members_as_percent_of_their_mean_size": 25.3}, "CCSD(T) against ωB97M-V": {"on_each_member's_sign": {"agree": 4, "disagree": 0}, "on_each_pair's_order": {"agree": 5, "disagree": 0, "too_close_to_tell": 1}, "mean_difference": 7.65, "mean_absolute_difference_as_percent_of_the_mean_size": 26.3, "mean_absolute_difference_in_changes_between_members_as_percent_of_their_mean_size": 26.6}, "ωB97M-V in C-PCM against ωB97M-V": {"on_each_member's_sign": {"agree": 4, "disagree": 0}, "on_each_pair's_order": {"agree": 5, "disagree": 0, "too_close_to_tell": 1}, "mean_difference": -1.57, "mean_absolute_difference_as_percent_of_the_mean_size": 11.3, "mean_absolute_difference_in_changes_between_members_as_percent_of_their_mean_size": 38.1}}}]}